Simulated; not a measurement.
{"material": "C2/m Ga₂O₃(100) on Pbam PbZrO₃(001)", "family": "junctions of semiconductors and insulators", "design": {"substrate": "PbZrO3", "film": "Ga2O3", "fit": 1}, "method": "One abrupt interface between two stoichiometric slabs in vacuum, at 0 K, with the film strained to the substrate. Indices are on the axes of each space group's standard setting. Each crystal was relaxed beforehand in r²SCAN+rVV10 in VASP. The learned potential PET-MAD ranked its faces and endings, and with D3 chose the arrangement, and but for magnetic metals and some other magnets set the film's thinning and inner displacements and each slab's far face, which DFT holds as they are. r²SCAN+rVV10 in our DFT code (PAW, 480 eV, dipole correction) relaxed up to 6 Å on each side of the interface, and the same atoms of each slab alone, for up to three pairs of endings. The values are those of the pair with the highest work of separation less the cost of its two cuts, which is the potential's less what the bare slabs gain in DFT. Band edges are those of the unstrained bulk crystals in HSE06, plus any spin–orbit shift from r²SCAN in VASP, lined up by the atoms' potentials in each slab's middle, and followed to the interface along any field there.", "check_against_measurements": {"summary": "The valence offsets were compared with published measurements on 103 pairs, whatever face was measured, and the conduction offsets on 40, many of them derived from measured gaps. They were 0.91 and 0.93 eV off (root mean square). Half of the valence offsets were within 0.38 eV, but 19 missed by over 1 eV, and the worst by 3.9 eV. Sorted afterwards, those with a face that is said to be made neutral by a partly filled plane, or with a warning of a field, did no better than predicting no change, and those with a gap of over 6 eV were about 1.2 eV off. The work and the dipole are unchecked. About a fifth of the library was added after this comparison: most of its magnets, ordered alloys and semimetals, every crystal of over 24 atoms, and those with Pr, Nd or a noble gas.", "properties": {"valence offset": {"bar": "missed, with a mean error in a change of 0.92 eV, against a bar of 0.35 and 1.76 for predicting no change", "least_change_taken_as_resolved": "0.95 eV"}, "conduction offset": {"bar": "missed, with a mean error in a change of 0.70 eV, against a bar of 0.35 and 1.42 for predicting no change", "least_change_taken_as_resolved": "0.95 eV"}}}, "known_limit": "Our DFT code often warns that a k-mesh, which is shifted off Γ, lacks the crystal's symmetry. For 107 bulk crystals with that warning, the HSE06 gaps were within 0.1 eV of VASP's. Its effect on the slabs is untested.", "warnings": ["Only those faces of PbZrO₃ that have small cells were tried, so it may have one of lower energy.", "Nothing tests how far the two crystals would react in time, or whether this interface could be grown. Other faces, endings or oxygen contents can give very different values."], "substrate": {"formula": "PbZrO3", "space_group": "Pbam", "lattice_lengths_A": [5.88, 11.804, 8.193], "face": "(001)", "cells_in_the_ending": 1, "outer_planes_before_relaxing": "O₄, Zr₄O₄ at 0.5 Å, Pb₄O₄ at 2.4 Å", "on_the_relaxed_bare_face": "each element's outermost atom lies at a depth of 0.0 Å for O, 0.4 Å for Zr and 2.2 Å for Pb", "hse06_gap_eV": 3.53, "r2scan_rvv10_gap_without_spin_orbit_coupling_eV": 3.12, "spin_orbit_coupling_included": true, "bare_ionisation_energy_eV": 5.81, "bare_electron_affinity_eV": 2.28}, "film": {"formula": "Ga2O3", "space_group": "C2/m", "lattice_lengths_A": [12.235, 3.04, 5.807], "face": "(100)", "cells_in_the_ending": 1, "outer_planes_before_relaxing": "GaO₂, Ga at 1.0 Å, O₂ at 2.1 Å", "on_the_relaxed_bare_face": "each element's outermost atom lies at a depth of 0.0 Å for O and 0.3 Å for Ga", "note": "The lattice lengths are the unstrained crystal's, and the bare levels the strained film's.", "hse06_gap_eV": 4.17, "r2scan_rvv10_gap_without_spin_orbit_coupling_eV": 2.97, "spin_orbit_coupling_included": true, "bare_ionisation_energy_eV": 8.2, "bare_electron_affinity_eV": 4.04}, "fit": "4 cells of Ga₂O₃(100) on 1 of PbZrO₃(001), with [001] along [100], in 69.4 Å² and 280 atoms; the film is strained by +1.3% and −2.9% in the plane and +1.0% along its normal", "values": {"valence_offset_eV": -1.22, "conduction_offset_eV": -0.59, "work_of_separation_J_per_m2": 1.68, "shortest_distance_across_A": 1.96, "interface_dipole_eV": 1.17, "alignment": "staggered (type II), with the lower conduction edge in Ga₂O₃ and the higher valence edge in PbZrO₃"}, "standard_errors": {"valence_offset_eV": 0.06, "conduction_offset_eV": 0.06, "interface_dipole_eV": 0.03}, "definitions": {"valence_offset_eV": "The film's valence edge less the substrate's.", "conduction_offset_eV": "The film's conduction edge less the substrate's.", "work_of_separation_J_per_m2": "The energy to part the interface into two relaxed slabs, with the film still strained.", "shortest_distance_across_A": "The shortest distance between an atom of the substrate and one of the film.", "interface_dipole_eV": "How far joining raises the film's levels against the substrate's, from where a common vacuum level puts them.", "standard_errors": "Rough allowances for tied endings, a field in a slab, charge in r²SCAN's bands or a semimetal's gap on the k-mesh. They aren't statistical, and leave out the method's own error."}, "search": ["the learned potential PET-MAD, with D3's dispersion, relaxed 30 placings of 3 pairs of endings, and has a work of separation of 1.67 J/m² for this one", "PbZrO₃ ends, before relaxing and in one cell of its face, in O₄, Zr₄O₄ at 0.5 Å, Pb₄O₄ at 2.4 Å", "Ga₂O₃ ends, before relaxing and in one cell of its face, in GaO₂, Ga at 1.0 Å, O₂ at 2.1 Å"], "other_endings": ["in the same DFT with PbZrO₃ ending in Zr₄O₄, O₄ at 0.5 Å, Pb₄O₄ at 2.3 Å, which ranks 0.01 J/m² behind: valence offset −1.33 eV, conduction offset −0.70 eV, dipole +1.11 eV and work of separation 1.68 J/m², with a bare ionisation energy of 5.76 eV for PbZrO₃ and Ga–O nearest across (its joined cell's furthest atom, of O, moved 0.55 Å)", "in the same DFT with PbZrO₃ ending in Pb₄O₄, Zr₄O₄ at 1.9 Å, O₄ at 2.3 Å, which ranks 1.12 J/m² behind: valence offset −1.19 eV, conduction offset −0.55 eV, dipole +1.65 eV and work of separation 0.57 J/m², with a bare ionisation energy of 5.37 eV for PbZrO₃ and Ga–O nearest across (its joined cell's furthest atom, of O, moved 0.37 Å)", "another pair of endings ties with the first, in this ranking or in the potential's alone, so its values could have come first"], "bonding": "shortest distance across 1.96 Å (Ga–O, the film's atom first); contacts within 1.17 times their covalent radii and 0.7 Å of both atoms' shortest: Ga–O 5.8 per nm² at 1.96–2.08 Å, O–Zr 5.8 per nm² at 2.18–2.22 Å", "structure": {"cell_A": [[5.88, 0.0, 0.0], [0.0, 11.804, 0.0], [0.0, 0.0, 60.48]], "symbols": "Pb Pb Pb Pb O O O O O O O O Zr Zr Zr Zr O O O O Pb Pb Pb Pb O O O O O O O O Zr Zr Zr Zr O O O O Pb Pb Pb Pb O O O O O O O O Zr Zr Zr Zr O O O O Pb Pb Pb Pb O O O O O O O O Zr Zr Zr Zr O O O O Pb Pb Pb Pb O O O O O O O O Zr Zr Zr Zr O O O O Pb Pb Pb Pb O O O O O O O O Zr Zr Zr Zr O O O O O O Ga Ga O O Ga Ga O O O O Ga Ga O O Ga Ga O O O O Ga Ga O O Ga Ga O O O O Ga Ga O O Ga Ga O O O O Ga Ga O O Ga Ga O O O O Ga Ga O O Ga Ga O O O O Ga Ga O O Ga Ga O O O O Ga Ga O O Ga Ga O O O O Ga Ga O O Ga Ga O O O O Ga Ga O O Ga Ga O O O O Ga Ga O O Ga Ga O O O O Ga Ga O O Ga Ga O O O O Ga Ga O O Ga Ga O O O O Ga Ga O O Ga Ga O O O O Ga Ga O O Ga Ga O O O O Ga Ga O O Ga Ga O O", "substrate_atoms": 120, "positions_from_the_learned_potential_A": [[0.82, 1.59, 6.68], [4.79, 10.03, 7.02], [3.76, 4.32, 6.68], [1.85, 7.67, 7.02], [1.24, 9.85, 6.98], [4.61, 2.26, 7.15], [4.18, 7.85, 6.98], [1.67, 3.64, 7.15], [0.28, 0.32, 8.57], [3.23, 5.58, 8.58], [0.26, 6.09, 8.81], [3.19, 11.62, 8.81], [4.49, 7.27, 8.95], [1.43, 4.41, 9.08], [4.36, 1.49, 9.08], [1.54, 10.44, 8.95], [5.47, 9.19, 9.09], [0.03, 3.01, 9.59], [2.97, 2.89, 9.59], [2.53, 8.52, 9.09], [1.24, 1.54, 11.07], [4.63, 10.25, 11.08], [4.18, 4.36, 11.07], [1.69, 7.46, 11.08], [1.18, 10.56, 11.01], [4.71, 1.02, 11.09], [4.12, 7.15, 11.01], [1.77, 4.88, 11.09], [0.18, 2.82, 12.85], [5.7, 8.99, 12.85], [2.76, 8.72, 12.85], [3.12, 3.09, 12.85], [1.42, 4.43, 13.12], [4.46, 7.37, 13.12], [1.52, 10.34, 13.12], [4.36, 1.47, 13.12], [0.0, 5.9, 13.3], [2.94, 0.0, 13.3], [0.0, 0.0, 13.51], [2.94, 5.9, 13.51], [1.19, 1.45, 15.16], [4.69, 10.35, 15.16], [4.13, 4.45, 15.16], [1.75, 7.35, 15.16], [1.32, 9.95, 15.16], [4.56, 1.86, 15.16], [4.26, 7.76, 15.16], [1.62, 4.04, 15.16], [0.0, 0.0, 16.82], [2.94, 5.9, 16.82], [0.0, 5.9, 17.03], [2.94, 0.0, 17.03], [4.46, 7.37, 17.21], [1.42, 4.43, 17.21], [4.36, 1.47, 17.21], [1.52, 10.34, 17.21], [5.7, 8.99, 17.47], [0.18, 2.82, 17.47], [3.12, 3.09, 17.47], [2.76, 8.72, 17.47], [1.23, 1.52, 19.26], [4.65, 10.28, 19.26], [4.17, 4.38, 19.26], [1.71, 7.42, 19.26], [1.18, 10.69, 19.26], [4.7, 1.11, 19.26], [4.12, 7.01, 19.26], [1.76, 4.79, 19.26], [0.18, 2.82, 21.05], [5.7, 8.99, 21.05], [2.76, 8.72, 21.05], [3.12, 3.09, 21.05], [1.42, 4.43, 21.31], [4.46, 7.37, 21.31], [1.52, 10.34, 21.31], [4.36, 1.47, 21.31], [0.0, 5.9, 21.49], [2.94, 0.0, 21.49], [0.0, 0.0, 21.7], [2.94, 5.9, 21.7], [1.19, 1.45, 23.36], [4.69, 10.35, 23.36], [4.13, 4.45, 23.36], [1.75, 7.35, 23.36], [1.32, 9.95, 23.36], [4.56, 1.86, 23.36], [4.26, 7.76, 23.36], [1.62, 4.04, 23.36], [0.0, 0.0, 25.02], [2.94, 5.9, 25.02], [5.86, 5.87, 25.08], [2.88, 0.1, 25.38], [4.46, 7.36, 25.41], [1.43, 4.45, 25.4], [4.39, 1.52, 25.4], [1.53, 10.28, 25.41], [5.75, 8.96, 25.64], [0.28, 2.73, 25.49], [3.16, 3.13, 25.72], [2.86, 8.78, 25.7], [1.4, 1.45, 27.26], [4.62, 10.23, 27.51], [4.41, 4.44, 27.67], [1.39, 7.37, 27.82], [1.15, 10.71, 27.44], [4.84, 1.29, 27.46], [4.58, 7.01, 27.45], [1.19, 4.57, 27.48], [0.01, 2.95, 29.78], [5.86, 8.85, 29.25], [2.88, 8.81, 29.15], [3.02, 2.97, 29.17], [1.53, 4.35, 29.46], [4.34, 7.36, 29.45], [1.55, 10.42, 29.43], [4.38, 1.43, 29.43], [0.02, 5.93, 29.79], [2.99, 11.78, 29.37], [0.01, 11.78, 29.86], [2.92, 5.89, 29.34], [5.65, 2.94, 53.8], [3.1, 2.94, 53.78], [4.38, 1.47, 53.51], [1.43, 2.94, 52.93], [1.42, 1.47, 51.83], [4.41, 1.47, 51.62], [4.37, 2.94, 50.56], [1.52, 4.42, 49.88], [2.75, 2.94, 49.73], [0.12, 2.95, 49.66], [1.33, 1.46, 47.83], [4.54, 4.44, 47.75], [5.79, 2.96, 47.66], [2.93, 1.47, 46.87], [2.89, 2.94, 45.79], [0.04, 2.95, 45.72], [5.88, 1.48, 44.64], [3.02, 2.94, 43.85], [4.26, 1.46, 43.76], [1.6, 1.49, 43.67], [2.8, 2.94, 41.84], [0.14, 2.96, 41.75], [1.38, 1.48, 41.66], [4.4, 2.94, 40.87], [4.36, 1.47, 39.79], [1.52, 1.48, 39.72], [1.47, 2.95, 38.64], [4.49, 4.41, 37.85], [5.74, 2.94, 37.76], [3.07, 2.96, 37.67], [4.28, 1.47, 35.82], [1.61, 4.43, 35.75], [2.85, 2.95, 35.68], [5.88, 1.48, 34.86], [5.85, 2.95, 33.78], [2.98, 2.95, 33.74], [2.85, 1.48, 32.69], [5.87, 2.94, 31.83], [1.24, 1.47, 31.84], [4.43, 1.48, 31.65], [5.65, 5.89, 53.8], [3.1, 5.89, 53.78], [4.38, 4.42, 53.51], [1.43, 5.89, 52.93], [1.42, 4.42, 51.83], [4.41, 4.42, 51.62], [4.37, 5.9, 50.56], [1.52, 7.37, 49.88], [2.75, 5.89, 49.73], [0.12, 5.9, 49.66], [1.33, 4.41, 47.83], [4.54, 7.39, 47.75], [5.79, 5.91, 47.66], [2.93, 4.42, 46.87], [2.89, 5.89, 45.79], [0.04, 5.9, 45.72], [5.88, 4.43, 44.64], [3.02, 5.89, 43.85], [4.26, 4.41, 43.76], [1.6, 4.44, 43.67], [2.8, 5.89, 41.84], [0.14, 5.91, 41.75], [1.38, 4.44, 41.66], [4.4, 5.89, 40.87], [4.36, 4.42, 39.79], [1.52, 4.43, 39.72], [1.47, 5.9, 38.64], [4.49, 7.36, 37.85], [5.74, 5.89, 37.76], [3.07, 5.91, 37.67], [4.28, 4.43, 35.82], [1.63, 7.37, 35.77], [2.86, 5.9, 35.68], [5.88, 4.43, 34.86], [5.87, 5.92, 33.78], [2.97, 5.91, 33.73], [3.05, 4.43, 32.68], [0.02, 5.9, 31.81], [1.46, 4.43, 31.67], [4.64, 4.44, 31.79], [5.65, 8.84, 53.8], [3.1, 8.85, 53.78], [4.38, 7.37, 53.51], [1.43, 8.84, 52.93], [1.42, 7.37, 51.83], [4.41, 7.37, 51.62], [4.37, 8.85, 50.56], [1.52, 10.32, 49.88], [2.75, 8.85, 49.73], [0.12, 8.85, 49.66], [1.33, 7.36, 47.83], [4.54, 10.34, 47.75], [5.79, 8.86, 47.66], [2.93, 7.37, 46.87], [2.89, 8.85, 45.79], [0.04, 8.86, 45.72], [5.88, 7.38, 44.64], [3.02, 8.84, 43.85], [4.26, 7.36, 43.76], [1.6, 7.39, 43.67], [2.8, 8.84, 41.84], [0.14, 8.86, 41.75], [1.38, 7.39, 41.66], [4.4, 8.85, 40.87], [4.36, 7.37, 39.79], [1.52, 7.38, 39.72], [1.47, 8.85, 38.64], [4.49, 10.31, 37.85], [5.74, 8.84, 37.76], [3.07, 8.86, 37.67], [4.27, 7.37, 35.84], [1.62, 10.34, 35.78], [2.86, 8.85, 35.69], [0.01, 7.35, 34.93], [5.87, 8.85, 33.89], [2.97, 8.85, 33.74], [2.86, 7.38, 32.68], [0.01, 8.86, 32.02], [1.24, 7.42, 31.79], [4.46, 7.44, 31.64], [5.65, 11.8, 53.8], [3.1, 11.8, 53.78], [4.38, 10.32, 53.51], [1.43, 11.8, 52.93], [1.42, 10.32, 51.83], [4.41, 10.32, 51.62], [4.37, 11.8, 50.56], [1.52, 1.47, 49.88], [2.75, 11.8, 49.73], [0.12, 11.8, 49.66], [1.33, 10.31, 47.83], [4.54, 1.48, 47.75], [5.79, 0.01, 47.66], [2.93, 10.32, 46.87], [2.89, 11.8, 45.79], [0.04, 0.0, 45.72], [5.88, 10.33, 44.64], [3.02, 11.79, 43.85], [4.26, 10.31, 43.76], [1.6, 10.34, 43.67], [2.8, 11.79, 41.84], [0.14, 0.01, 41.75], [1.38, 10.34, 41.66], [4.4, 11.8, 40.87], [4.36, 10.32, 39.79], [1.52, 10.33, 39.72], [1.47, 0.0, 38.64], [4.49, 1.46, 37.85], [5.74, 11.79, 37.76], [3.07, 0.01, 37.67], [4.27, 10.33, 35.84], [1.62, 1.47, 35.74], [2.86, 0.01, 35.68], [0.0, 10.36, 34.93], [5.85, 11.79, 33.79], [2.97, 11.79, 33.72], [3.04, 10.31, 32.67], [5.87, 0.0, 31.83], [1.44, 10.26, 31.65], [4.66, 10.28, 31.79]], "relaxed_positions_A": [[0.82, 1.59, 6.68], [4.79, 10.03, 7.02], [3.76, 4.32, 6.68], [1.85, 7.67, 7.02], [1.24, 9.85, 6.98], [4.61, 2.26, 7.15], [4.18, 7.85, 6.98], [1.67, 3.64, 7.15], [0.28, 0.32, 8.57], [3.23, 5.58, 8.58], [0.26, 6.09, 8.81], [3.19, 11.62, 8.81], [4.49, 7.27, 8.95], [1.43, 4.41, 9.08], [4.36, 1.49, 9.08], [1.54, 10.44, 8.95], [5.47, 9.19, 9.09], [0.03, 3.01, 9.59], [2.97, 2.89, 9.59], [2.53, 8.52, 9.09], [1.24, 1.54, 11.07], [4.63, 10.25, 11.08], [4.18, 4.36, 11.07], [1.69, 7.46, 11.08], [1.18, 10.56, 11.01], [4.71, 1.02, 11.09], [4.12, 7.15, 11.01], [1.77, 4.88, 11.09], [0.18, 2.82, 12.85], [5.7, 8.99, 12.85], [2.76, 8.72, 12.85], [3.12, 3.09, 12.85], [1.42, 4.43, 13.12], [4.46, 7.37, 13.12], [1.52, 10.34, 13.12], [4.36, 1.47, 13.12], [0.0, 5.9, 13.3], [2.94, 0.0, 13.3], [0.0, 0.0, 13.51], [2.94, 5.9, 13.51], [1.19, 1.45, 15.16], [4.69, 10.35, 15.16], [4.13, 4.45, 15.16], [1.75, 7.35, 15.16], [1.32, 9.95, 15.16], [4.56, 1.86, 15.16], [4.26, 7.76, 15.16], [1.62, 4.04, 15.16], [0.0, 0.0, 16.82], [2.94, 5.9, 16.82], [0.0, 5.9, 17.03], [2.94, 0.0, 17.03], [4.46, 7.37, 17.21], [1.42, 4.43, 17.21], [4.36, 1.47, 17.21], [1.52, 10.34, 17.21], [5.7, 8.99, 17.47], [0.18, 2.82, 17.47], [3.12, 3.09, 17.47], [2.76, 8.72, 17.47], [1.23, 1.52, 19.26], [4.65, 10.28, 19.26], [4.17, 4.38, 19.26], [1.71, 7.42, 19.26], [1.18, 10.69, 19.26], [4.7, 1.11, 19.26], [4.12, 7.01, 19.26], [1.76, 4.79, 19.26], [0.18, 2.82, 21.05], [5.7, 8.99, 21.05], [2.76, 8.72, 21.05], [3.12, 3.09, 21.05], [1.42, 4.43, 21.31], [4.46, 7.37, 21.31], [1.52, 10.34, 21.31], [4.36, 1.47, 21.31], [0.0, 5.9, 21.49], [2.94, 0.0, 21.49], [0.0, 0.0, 21.7], [2.94, 5.9, 21.7], [1.19, 1.45, 23.36], [4.69, 10.35, 23.36], [4.13, 4.45, 23.36], [1.75, 7.35, 23.36], [1.32, 9.95, 23.36], [4.56, 1.86, 23.36], [4.26, 7.76, 23.36], [1.62, 4.04, 23.36], [0.0, 0.0, 25.02], [2.94, 5.9, 25.02], [5.86, 5.88, 25.12], [2.93, 0.02, 25.51], [4.45, 7.37, 25.4], [1.44, 4.45, 25.39], [4.4, 1.55, 25.4], [1.5, 10.25, 25.4], [5.67, 9.03, 25.54], [0.25, 2.75, 25.52], [3.11, 3.09, 25.72], [2.82, 8.75, 25.7], [1.42, 1.45, 27.27], [4.49, 10.37, 27.29], [4.5, 4.53, 27.75], [1.4, 7.31, 27.89], [1.06, 10.6, 27.45], [4.85, 1.21, 27.45], [4.64, 7.13, 27.48], [1.19, 4.61, 27.48], [0.01, 2.95, 29.73], [5.9, 8.82, 29.7], [2.87, 8.84, 29.16], [3.04, 2.98, 29.14], [1.57, 4.33, 29.46], [4.32, 7.45, 29.46], [1.52, 10.43, 29.42], [4.38, 1.41, 29.41], [-0.0, 5.9, 29.73], [2.96, 11.81, 29.3], [0.01, 11.8, 29.85], [2.92, 5.91, 29.32], [5.65, 2.93, 53.76], [3.1, 2.93, 53.74], [4.38, 1.46, 53.47], [1.43, 2.93, 52.89], [1.42, 1.46, 51.79], [4.41, 1.46, 51.57], [4.37, 2.93, 50.52], [1.52, 4.41, 49.84], [2.74, 2.93, 49.69], [0.12, 2.94, 49.62], [1.32, 1.45, 47.79], [4.54, 4.43, 47.71], [5.79, 2.95, 47.62], [2.93, 1.46, 46.82], [2.88, 2.93, 45.74], [0.04, 2.94, 45.68], [5.87, 1.47, 44.6], [3.02, 2.93, 43.81], [4.26, 1.45, 43.72], [1.6, 1.48, 43.63], [2.8, 2.93, 41.79], [0.14, 2.95, 41.71], [1.38, 1.48, 41.62], [4.4, 2.93, 40.83], [4.36, 1.46, 39.74], [1.51, 1.47, 39.68], [1.47, 2.94, 38.6], [4.49, 4.4, 37.81], [5.73, 2.93, 37.72], [3.07, 2.95, 37.63], [4.28, 1.46, 35.8], [1.61, 4.42, 35.72], [2.85, 2.95, 35.64], [5.88, 1.47, 34.83], [5.85, 2.95, 33.75], [2.97, 2.95, 33.71], [2.85, 1.47, 32.66], [5.86, 2.94, 31.79], [1.24, 1.48, 31.8], [4.43, 1.48, 31.63], [5.65, 5.88, 53.76], [3.1, 5.89, 53.74], [4.38, 4.41, 53.47], [1.43, 5.88, 52.89], [1.42, 4.41, 51.79], [4.41, 4.41, 51.57], [4.37, 5.89, 50.52], [1.52, 7.36, 49.84], [2.74, 5.89, 49.69], [0.12, 5.89, 49.62], [1.32, 4.4, 47.79], [4.54, 7.38, 47.71], [5.79, 5.9, 47.62], [2.93, 4.41, 46.82], [2.88, 5.89, 45.74], [0.04, 5.89, 45.68], [5.87, 4.42, 44.6], [3.02, 5.88, 43.81], [4.26, 4.4, 43.72], [1.6, 4.43, 43.63], [2.8, 5.88, 41.79], [0.14, 5.9, 41.71], [1.38, 4.43, 41.62], [4.4, 5.89, 40.83], [4.36, 4.41, 39.74], [1.51, 4.42, 39.68], [1.47, 5.89, 38.6], [4.49, 7.35, 37.81], [5.73, 5.88, 37.72], [3.07, 5.9, 37.63], [4.28, 4.42, 35.8], [1.61, 7.37, 35.72], [2.85, 5.89, 35.64], [5.88, 4.43, 34.82], [5.87, 5.9, 33.73], [2.97, 5.89, 33.71], [3.04, 4.42, 32.65], [0.0, 5.89, 31.75], [1.45, 4.41, 31.64], [4.63, 4.42, 31.74], [5.65, 8.84, 53.76], [3.1, 8.84, 53.74], [4.38, 7.36, 53.47], [1.43, 8.83, 52.89], [1.42, 7.36, 51.79], [4.41, 7.36, 51.57], [4.37, 8.84, 50.52], [1.52, 10.31, 49.84], [2.74, 8.84, 49.69], [0.12, 8.84, 49.62], [1.32, 7.35, 47.79], [4.54, 10.33, 47.71], [5.79, 8.85, 47.62], [2.93, 7.36, 46.82], [2.88, 8.84, 45.74], [0.04, 8.85, 45.68], [5.87, 7.37, 44.6], [3.02, 8.83, 43.81], [4.26, 7.35, 43.72], [1.6, 7.38, 43.63], [2.8, 8.83, 41.79], [0.14, 8.85, 41.71], [1.38, 7.38, 41.62], [4.4, 8.84, 40.83], [4.36, 7.36, 39.74], [1.51, 7.37, 39.68], [1.47, 8.85, 38.6], [4.49, 10.3, 37.81], [5.73, 8.83, 37.72], [3.07, 8.85, 37.63], [4.28, 7.37, 35.8], [1.61, 10.32, 35.73], [2.85, 8.84, 35.64], [0.0, 7.37, 34.82], [5.87, 8.84, 33.75], [2.97, 8.84, 33.71], [2.85, 7.37, 32.66], [0.03, 8.85, 31.79], [1.25, 7.37, 31.77], [4.44, 7.38, 31.64], [5.65, 11.79, 53.76], [3.1, 11.79, 53.74], [4.38, 10.31, 53.47], [1.43, 11.79, 52.89], [1.42, 10.31, 51.79], [4.41, 10.31, 51.57], [4.37, 11.79, 50.52], [1.52, 1.46, 49.84], [2.74, 11.79, 49.69], [0.12, 11.79, 49.62], [1.32, 10.3, 47.79], [4.54, 1.48, 47.71], [5.79, -0.0, 47.62], [2.93, 10.31, 46.82], [2.88, 11.79, 45.74], [0.04, -0.01, 45.68], [5.87, 10.32, 44.6], [3.02, 11.78, 43.81], [4.26, 10.3, 43.72], [1.6, 10.33, 43.63], [2.8, 11.78, 41.79], [0.14, -0.0, 41.71], [1.38, 10.33, 41.62], [4.4, 11.79, 40.83], [4.36, 10.31, 39.74], [1.51, 10.32, 39.68], [1.47, -0.01, 38.6], [4.49, 1.45, 37.81], [5.73, 11.78, 37.72], [3.07, 0.0, 37.63], [4.28, 10.32, 35.8], [1.62, 1.47, 35.72], [2.86, -0.01, 35.63], [0.0, 10.32, 34.83], [5.86, 11.79, 33.76], [2.97, 11.79, 33.7], [3.05, 10.31, 32.65], [5.88, -0.01, 31.81], [1.46, 10.3, 31.64], [4.65, 10.3, 31.77]], "largest_force_eV_per_A": 0.069}, "run_times": ["structure search with the learned potential PET-MAD and D3 (280 atoms): 1,001 s on 16 vCPUs (Intel Xeon).", "r²SCAN+rVV10 potentials and edges of a bulk crystal in our DFT code, 2 runs (10 to 40 atoms): 6 to 16 s each on 16 vCPUs (AMD EPYC, Intel Xeon).", "HSE06 band edges of a bulk crystal in our DFT code (40 atoms): 50 s on 60 vCPUs (AMD EPYC).", "HSE06 band edges of a bulk crystal in our DFT code (10 atoms): 10 s on 16 vCPUs (AMD EPYC).", "r²SCAN+rVV10 relaxation of a slab in our DFT code, 7 runs (120 to 280 atoms): 123 to 2,660 s each on 16 vCPUs (AMD EPYC).", "r²SCAN+rVV10 single point of a slab in our DFT code, 7 runs (120 to 280 atoms): 57 to 840 s each on 16 vCPUs (AMD EPYC, Intel Xeon)."]}